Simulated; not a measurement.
{"formula": "KCd4Sb3", "space_group": "R-3m", "property": "plasma frequency and Fermi velocity", "method": {"name": "r²SCAN+rVV10", "program": "The DFT code and BoltzTraP2 26.3.1", "known_error": "In our tests on 28 metals, its plasma frequencies missed the measured ones by 13% in the median and were mostly too high, most of all in the magnets Fe and FeSn, at 1.7 and 2.6 times the measured."}, "notes": ["The sums over the Fermi surface are at 300 K, without spin–orbit coupling. The plasma frequency is Drude's, unscreened. All electrons are taken to have one mean free path λ, which isn't calculated. Correlations that make electrons heavier are left out."], "caution": "Some of these results are doubtful; see the notes after them.", "structure": {"cell": {"a": 4.744, "c": 37.484}, "sites": [["K", "3a", 0, 0, 0], ["Cd", "6c", 0, 0, 0.1987], ["Cd", "6c", 0, 0, 0.412], ["Sb", "3b", 0, 0, 0.5], ["Sb", "6c", 0, 0, 0.2736]], "relaxed_in": "r²SCAN+rVV10", "starting_structure": "a guess, made by putting other elements into another crystal's structure, and relaxing or resizing it with learned potentials"}, "values": {"plasma_frequency_eV": 0.52, "rms_fermi_velocity_1e5_m_per_s": 3.6, "resistivity_times_mean_free_path_1e-16_ohm_m2": 807, "lowest_plasma_frequency_eV": 0.17, "highest_plasma_frequency_eV": 0.63, "resistivity_times_mean_free_path_along_best_axis_1e-16_ohm_m2": 586, "resistivity_times_mean_free_path_along_worst_axis_1e-16_ohm_m2": null}, "ground_state": {"method": "r²SCAN+rVV10", "program": "dft", "energy_above_hull_meV_per_atom": 0, "magnetic_order": "none"}, "notes_on_the_results": {"notes": ["The plasma frequency is 0.63 eV in the ab plane and 0.17 along c, with a root mean square of 0.52. On their own k-mesh, these sums have 0.025 states per eV and atom at the Fermi level.", "The resistivity times λ is 586 × 10⁻¹⁶ Ω m² in the ab plane and 3300 along c, with a harmonic mean of 807. A product of over 999 isn't given as a value, since it is only rough, and the k-mesh's noise can make it far too low.", "A plasma frequency under 0.2 eV may be mostly the k-mesh's noise.", "A check of the slopes at some points suggests that the interpolation makes the plasma frequency about 3% too low.", "In this method it has few carriers, whose number rests on a slight overlap of the bands, so these figures are only rough.", "The remaining notes are on the crystal's structure and ground state.", "The ground state's bands, in r²SCAN+rVV10, touch or overlap only slightly, and that functional can close a real gap."]}, "run_times": {"this_property": ["r²SCAN+rVV10 single point with band energies, 18 runs (8 atoms, 242 k-points): from 6 s (bands at 48 k-points) to 2.2 min (bands at 2,693 k-points) on 16 vCPUs (Intel Xeon), summing to 18 min.", "BoltzTraP2, band interpolation and Boltzmann transport, 5 runs (8 atoms, 6 bands): from 4 s (48 irreducible k-points) to 25 s (1,909 irreducible k-points) on 4 vCPUs (AMD EPYC), summing to 49 s.", "BoltzTraP2, band interpolation and Boltzmann transport, 2 runs (8 atoms, 6 bands): 90 s (5,385 irreducible k-points) and 14 min (14,663 irreducible k-points) on 32 vCPUs (AMD EPYC).", "Together these used 13 vCPU-hours."]}}